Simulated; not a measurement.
{"series": "Adsorption of SiH3(NMe2) on the Cl-ended (100) faces of Si and Ge", "what_changes": "the share of Ge", "about": "These values are gathered from the members' own records, and the series may have further members that aren't given here. A pair of members is compared in the methods that have both. The methods disagree on it if two put it in opposite orders, each by more than any stated margin, and it's otherwise too close to tell if one is within that margin. Signs are counted likewise. A percentage is null where the mean size is within the margin. Agreement between methods doesn't show that they're right.", "quantities": [{"quantity": "adsorption energy, in eV", "methods_and_checks": ["Plane-wave PAW DFT, with one adsorbate in a periodic slab's cell. A learned potential proposed the poses, r²SCAN+rVV10 relaxed the best, and the other functionals took its lowest structure, which they relaxed again on metals and left as it was elsewhere, so another form may be lower in them. Each value is for the lowest structure found in which the adsorbate stays whole, counted from the clean slab and the free adsorbate, and is negative for binding. A member that reacted in every start, or in effect in its lowest structure, is missing. Reactions weren't searched for and no barrier was calculated, so a member with no remark on a lower product may be only metastable too. Members can also differ in their cell, as each one's coverage shows, and unlike surfaces in their slab's thickness and in how fully they're ended."], "members": [{"member": "Si(100)-(2×1), with one Cl on each dimer atom", "note": "0.8 per nm²; no bond to the surface; its class is unchecked against measurements", "r²SCAN+rVV10": -0.31, "rev-vdW-DF2": -0.3, "RPBE-D3": -0.3, "HSE06-D3": -0.35, "ωB97M-V": -0.34}, {"member": "Si₀.₅Ge₀.₅(100)-(2×1), with one Cl on each dimer atom", "note": "0.8 per nm²; no bond to the surface; its class is unchecked against measurements", "r²SCAN+rVV10": -0.33, "rev-vdW-DF2": -0.32, "RPBE-D3": -0.31, "HSE06-D3": -0.36, "ωB97M-V": -0.34}, {"member": "Ge(100)-(2×1), with one Cl on each dimer atom", "note": "0.8 per nm²; no bond to the surface; the search also met a lower product of a reaction, at -0.90 eV in r²SCAN+rVV10; its class is unchecked against measurements", "r²SCAN+rVV10": -0.33, "rev-vdW-DF2": -0.33, "RPBE-D3": -0.32, "HSE06-D3": -0.35, "ωB97M-V": -0.32}], "agreement": {"margin": 0.05, "all methods": {"on_each_member's_sign": {"agree": 3, "disagree": 0}, "on_each_pair's_order": {"agree": 0, "disagree": 0, "too_close_to_tell": 3}}, "rev-vdW-DF2 against r²SCAN+rVV10": {"on_each_member's_sign": {"agree": 3, "disagree": 0}, "on_each_pair's_order": {"agree": 0, "disagree": 0, "too_close_to_tell": 3}, "mean_difference": 0.00667, "mean_absolute_difference_as_percent_of_the_mean_size": 2.1, "mean_absolute_difference_in_changes_between_members_as_percent_of_their_mean_size": null}, "RPBE-D3 against r²SCAN+rVV10": {"on_each_member's_sign": {"agree": 3, "disagree": 0}, "on_each_pair's_order": {"agree": 0, "disagree": 0, "too_close_to_tell": 3}, "mean_difference": 0.0133, "mean_absolute_difference_as_percent_of_the_mean_size": 4.1, "mean_absolute_difference_in_changes_between_members_as_percent_of_their_mean_size": null}, "HSE06-D3 against r²SCAN+rVV10": {"on_each_member's_sign": {"agree": 3, "disagree": 0}, "on_each_pair's_order": {"agree": 0, "disagree": 0, "too_close_to_tell": 3}, "mean_difference": -0.03, "mean_absolute_difference_as_percent_of_the_mean_size": 9.3, "mean_absolute_difference_in_changes_between_members_as_percent_of_their_mean_size": null}, "ωB97M-V against r²SCAN+rVV10": {"on_each_member's_sign": {"agree": 3, "disagree": 0}, "on_each_pair's_order": {"agree": 0, "disagree": 0, "too_close_to_tell": 3}, "mean_difference": -0.01, "mean_absolute_difference_as_percent_of_the_mean_size": 5.2, "mean_absolute_difference_in_changes_between_members_as_percent_of_their_mean_size": null}}}]}